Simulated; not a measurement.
{"formula": "K3TiF8", "space_group": "Cmcm", "property": "effective masses", "method": {"name": "r²SCAN without spin–orbit coupling or phonons, as the bare bands' conductivity masses, averaged over each edge's carriers at 300 K", "program": "The DFT code and BoltzTraP2 26.3.1"}, "notes": ["A carrier's mass is the harmonic mean over directions.", "The distance to the next band is the least at one k-point, among the states within 0.1 eV of the edge.", "A density-of-states mass is that of one band with both spins which would hold as many carriers.", "The moments are held in their order, which a real crystal may have lost at 300 K. Another order, even of nearly the same energy, can halve or double a heavy mass.", "Values are capped at 50 mₑ. A heavier mass is only rough, and the interpolation's noise can make it far too light.", "Coordinates of k are in the reciprocal axes of the conventional cell.", "The remaining notes are on the crystal's structure and ground state.", "Where the moments lie on non-metals, the gap in r²SCAN can be far narrower than a hybrid functional's.", "r²SCAN can choose the wrong magnetic order, or give one to a crystal that really has none."], "caution": "Some of these results are doubtful; see the notes after them.", "structure": {"cell": {"a": 7.954, "b": 15.336, "c": 6.689}, "sites": [["K", "4c", 0, 0.1897, 0.25], ["K", "8g", 0.2481, 0.4189, 0.25], ["Ti", "4c", 0, 0.6666, 0.25], ["F", "8f", 0, 0.0632, 0.5045], ["F", "8f", 0, 0.3374, 0.0316], ["F", "8g", 0.166, 0.753, 0.25], ["F", "8g", 0.1687, 0.5818, 0.25]], "relaxed_in": "r²SCAN", "starting_structure": "a guess, made by putting other elements into another crystal's structure, and relaxing or resizing it with learned potentials"}, "values": {"electron_mass_mₑ": "over 50", "electron_masses_by_direction_mₑ": {"along c": 28, "along b": "over 50", "along a": "over 50"}, "electron_density_of_states_mass_mₑ": 14, "effective_density_of_conduction_states_at_300_K_per_cm3": 1.4e+21, "conduction_bottom_at": "zone-boundary point k = (0, 1, 0)", "distance_to_the_next_conduction_band_of_its_spin_eV": 0.0, "distance_to_the_conduction_bottom_of_the_other_spin_eV": 2.52, "hole_mass_mₑ": 14, "hole_masses_by_direction_mₑ": {"along c": 4.6, "along b": "over 50", "along a": "over 50"}, "hole_density_of_states_mass_mₑ": 9.3, "effective_density_of_valence_states_at_300_K_per_cm3": 7.1e+20, "valence_top_at": "zone-boundary point k = (0, 1, 0)", "distance_to_the_next_valence_band_of_its_spin_eV": 0.06, "distance_to_the_valence_top_of_the_other_spin_eV": 0.46}, "ground_state": {"method": "r²SCAN", "program": "dft", "energy_above_hull_meV_per_atom": 24, "magnetic_order": "ferromagnetic", "kind_of_order_is_decided_in_this_method": false}, "notes_on_the_results": {"notes": ["Electrons, whose edge lies at the zone-boundary point k = (0, 1, 0): 27.6 mₑ along c, 1000 along b and 1900 along a, with a harmonic mean of 80. Their density-of-states mass, that of one band with both spins which would hold as many carriers as all their valleys do, is 14.4 mₑ. At the edge's own wavevector, the next band of its spin lies 0.09 eV higher. Among the states within 0.1 eV of the edge, that vertical distance falls to zero. The other spin's edge lies about 2.52 eV higher.", "Holes, whose edge lies at the zone-boundary point k = (0, 1, 0): 4.58 mₑ along c, 2800 along b and 3200 along a, with a harmonic mean of 13.7. Their density-of-states mass, that of one band with both spins which would hold as many carriers as all their valleys do, is 9.29 mₑ. At the edge's own wavevector, the next band of its spin lies 0.17 eV lower. Among the states within 0.1 eV of the edge, that vertical distance falls to about 0.06 eV. The other spin's edge lies about 0.46 eV lower.", "The gap of these bands, 2.40 eV, is well under HSE06's, 4.38, so their edges may be other states than the real ones, or have other shapes.", "The remaining notes are on the crystal's structure and ground state.", "The magnetic order is undecided, since the lowest states are too close to rank with confidence.", "The gap depends on the order: in r²SCAN and on the same k-points, another state, with opposed spins and no net moment, has a gap that is 0.16 eV wider."], "on_the_method": {"known_error": "We have no test on magnets or on bands as narrow as its electrons' and holes', whose masses depend strongly on the functional, and whose real carriers often hop as small polarons."}}, "run_times": {"this_property": ["r²SCAN single point with band energies, 6 runs (24 atoms, 90 k-points, spin-polarised): from 17 s (bands at 1 k-point) to 3.5 min (bands at 320 k-points) on 16 vCPUs (Intel Xeon), summing to 7.4 min.", "BoltzTraP2, band interpolation and Boltzmann transport (24 atoms, 9 bands, 280 irreducible k-points): 4 s on 4 vCPUs (AMD EPYC).", "Together these used 2.0 vCPU-hours."]}}